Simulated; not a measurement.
{"series": "Ordered monolayers: R–NH₂ → RNH₂*; bare Nb(110); 5.21 molecules per nm²", "what_changes": "the tail", "about": "These values are gathered from the members' own records, and the series may have further members that aren't given here. A pair of members is compared in the methods that have both. The methods disagree on it if two put it in opposite orders, each by more than any stated margin, and it's otherwise too close to tell if one is within that margin. Signs are counted likewise. A percentage is null where the mean size is within the margin. Agreement between methods doesn't show that they're right.", "quantities": [{"quantity": "the energy of the equation, per molecule, in eV", "methods_and_checks": ["Plane-wave PAW DFT in VASP 6.6.1, at 0 K with no vibrations. rev-vdW-DF2 relaxed the structures, and r²SCAN+rVV10, optB88-vdW and BEEF-vdW are single points on those. These calculations missed our marks against measured monolayers, as their changes of work function are off by 69 to 87%, mostly too negative, and their energies are unchecked. A second, harder search of 55 random layers found a packing over 0.1 eV lower for 3 of them, by up to 0.3 eV (16%). It moved their changes of work function, which depend strongly on the packing, by about 0.14 eV (12%) on average, and by up to 1.6 eV."], "members": [{"member": "R = butyl", "rev-vdW-DF2": -1.08, "r²SCAN+rVV10": -1.14, "optB88-vdW": -1.22, "BEEF-vdW": -0.76}, {"member": "R = octyl", "rev-vdW-DF2": -1.43, "r²SCAN+rVV10": -1.5, "optB88-vdW": -1.72, "BEEF-vdW": -1.02}, {"member": "R = dodecyl", "rev-vdW-DF2": -1.8, "r²SCAN+rVV10": -1.87, "optB88-vdW": -2.23, "BEEF-vdW": -1.35}, {"member": "R = octadecyl", "rev-vdW-DF2": -2.32, "r²SCAN+rVV10": -2.39, "optB88-vdW": -2.95, "BEEF-vdW": -1.73}], "agreement": {"margin": 0.1, "all methods": {"on_each_member's_sign": {"agree": 4, "disagree": 0}, "on_each_pair's_order": {"agree": 6, "disagree": 0}}, "r²SCAN+rVV10 against rev-vdW-DF2": {"on_each_member's_sign": {"agree": 4, "disagree": 0}, "on_each_pair's_order": {"agree": 6, "disagree": 0}, "mean_difference": -0.0675, "mean_absolute_difference_as_percent_of_the_mean_size": 4.1, "mean_absolute_difference_in_changes_between_members_as_percent_of_their_mean_size": 0.7}, "optB88-vdW against rev-vdW-DF2": {"on_each_member's_sign": {"agree": 4, "disagree": 0}, "on_each_pair's_order": {"agree": 6, "disagree": 0}, "mean_difference": -0.373, "mean_absolute_difference_as_percent_of_the_mean_size": 22.5, "mean_absolute_difference_in_changes_between_members_as_percent_of_their_mean_size": 39.4}, "BEEF-vdW against rev-vdW-DF2": {"on_each_member's_sign": {"agree": 4, "disagree": 0}, "on_each_pair's_order": {"agree": 6, "disagree": 0}, "mean_difference": 0.442, "mean_absolute_difference_as_percent_of_the_mean_size": 26.7, "mean_absolute_difference_in_changes_between_members_as_percent_of_their_mean_size": 20.8}}}, {"quantity": "the change of work function, in eV", "methods_and_checks": ["Plane-wave PAW DFT in VASP 6.6.1, at 0 K with no vibrations. rev-vdW-DF2 relaxed the structures, and r²SCAN+rVV10, optB88-vdW and BEEF-vdW are single points on those. These calculations missed our marks against measured monolayers, as their changes of work function are off by 69 to 87%, mostly too negative, and their energies are unchecked. A second, harder search of 55 random layers found a packing over 0.1 eV lower for 3 of them, by up to 0.3 eV (16%). It moved their changes of work function, which depend strongly on the packing, by about 0.14 eV (12%) on average, and by up to 1.6 eV."], "members": [{"member": "R = butyl", "rev-vdW-DF2": -2.79, "r²SCAN+rVV10": -2.99, "optB88-vdW": -2.79, "BEEF-vdW": -2.73}, {"member": "R = octyl", "rev-vdW-DF2": -2.8, "r²SCAN+rVV10": -2.99, "optB88-vdW": -2.81, "BEEF-vdW": -2.77}, {"member": "R = dodecyl", "rev-vdW-DF2": -2.79, "r²SCAN+rVV10": -2.98, "optB88-vdW": -2.79, "BEEF-vdW": -2.77}, {"member": "R = octadecyl", "rev-vdW-DF2": -2.75, "r²SCAN+rVV10": -2.92, "optB88-vdW": -2.75, "BEEF-vdW": -2.72}], "agreement": {"margin": 0.3, "all methods": {"on_each_member's_sign": {"agree": 4, "disagree": 0}, "on_each_pair's_order": {"agree": 0, "disagree": 0, "too_close_to_tell": 6}}, "r²SCAN+rVV10 against rev-vdW-DF2": {"on_each_member's_sign": {"agree": 4, "disagree": 0}, "on_each_pair's_order": {"agree": 0, "disagree": 0, "too_close_to_tell": 6}, "mean_difference": -0.188, "mean_absolute_difference_as_percent_of_the_mean_size": 6.7, "mean_absolute_difference_in_changes_between_members_as_percent_of_their_mean_size": null}, "optB88-vdW against rev-vdW-DF2": {"on_each_member's_sign": {"agree": 4, "disagree": 0}, "on_each_pair's_order": {"agree": 0, "disagree": 0, "too_close_to_tell": 6}, "mean_difference": -0.0025, "mean_absolute_difference_as_percent_of_the_mean_size": 0.1, "mean_absolute_difference_in_changes_between_members_as_percent_of_their_mean_size": null}, "BEEF-vdW against rev-vdW-DF2": {"on_each_member's_sign": {"agree": 4, "disagree": 0}, "on_each_pair's_order": {"agree": 0, "disagree": 0, "too_close_to_tell": 6}, "mean_difference": 0.035, "mean_absolute_difference_as_percent_of_the_mean_size": 1.3, "mean_absolute_difference_in_changes_between_members_as_percent_of_their_mean_size": null}}}]}